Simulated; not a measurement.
{"series": "Adsorption of the methylaluminium chlorides on β-Si₃N₄(0001) with 6.0 Cl and 6.0 NH per nm²", "what_changes": "the number of Cl", "about": "These values are gathered from the members' own records, and the series may have further members that aren't given here. A pair of members is compared in the methods that have both. The methods disagree on it if two put it in opposite orders, each by more than any stated margin, and it's otherwise too close to tell if one is within that margin. Signs are counted likewise. A percentage is null where the mean size is within the margin. Agreement between methods doesn't show that they're right.", "quantities": [{"quantity": "adsorption energy, in eV", "methods_and_checks": ["Plane-wave PAW DFT, with one adsorbate in a periodic slab's cell. A learned potential proposed the poses, r²SCAN+rVV10 relaxed the best, and the other functionals took its lowest structure, which they relaxed again on metals and left as it was elsewhere, so another form may be lower in them. Each value is for the lowest structure found in which the adsorbate stays whole, counted from the clean slab and the free adsorbate, and is negative for binding. A member that reacted in every start, or in effect in its lowest structure, is missing. Reactions weren't searched for and no barrier was calculated, so a member with no remark on a lower product may be only metastable too. Members can also differ in their cell, as each one's coverage shows, and unlike surfaces in their slab's thickness and in how fully they're ended."], "members": [{"member": "AlMe3", "note": "0.7 per nm²; Al partly bonded to the surface's Cl at 2.89 Å; counted from the monomer, though its vapour can be largely dimers; the search also met a lower product of a reaction, at -1.29 eV in r²SCAN+rVV10; its class is unchecked against measurements", "r²SCAN+rVV10": -0.38, "rev-vdW-DF2": -0.35, "RPBE-D3": -0.34, "HSE06-D3": -0.46, "ωB97M-V": -0.42}, {"member": "AlMe2Cl", "note": "0.7 per nm²; Al partly bonded to the surface's Cl at 2.85 Å; counted from the monomer, though its vapour can be largely dimers; the search also met a lower product of a reaction, at -1.16 eV in r²SCAN+rVV10; its class is unchecked against measurements", "r²SCAN+rVV10": -0.43, "rev-vdW-DF2": -0.38, "RPBE-D3": -0.36, "HSE06-D3": -0.51, "ωB97M-V": -0.47}, {"member": "AlCl3", "note": "0.7 per nm²; Al bonded to the surface's Cl at 2.54 Å; counted from the monomer, though its vapour can be largely dimers; its class is unchecked against measurements", "r²SCAN+rVV10": -0.49, "rev-vdW-DF2": -0.42, "RPBE-D3": -0.38, "HSE06-D3": -0.61, "ωB97M-V": -0.52}], "agreement": {"margin": 0.05, "all methods": {"on_each_member's_sign": {"agree": 3, "disagree": 0}, "on_each_pair's_order": {"agree": 0, "disagree": 0, "too_close_to_tell": 3}}, "rev-vdW-DF2 against r²SCAN+rVV10": {"on_each_member's_sign": {"agree": 3, "disagree": 0}, "on_each_pair's_order": {"agree": 1, "disagree": 0, "too_close_to_tell": 2}, "mean_difference": 0.05, "mean_absolute_difference_as_percent_of_the_mean_size": 11.5, "mean_absolute_difference_in_changes_between_members_as_percent_of_their_mean_size": 36.4}, "RPBE-D3 against r²SCAN+rVV10": {"on_each_member's_sign": {"agree": 3, "disagree": 0}, "on_each_pair's_order": {"agree": 0, "disagree": 0, "too_close_to_tell": 3}, "mean_difference": 0.0733, "mean_absolute_difference_as_percent_of_the_mean_size": 16.9, "mean_absolute_difference_in_changes_between_members_as_percent_of_their_mean_size": 63.6}, "HSE06-D3 against r²SCAN+rVV10": {"on_each_member's_sign": {"agree": 3, "disagree": 0}, "on_each_pair's_order": {"agree": 2, "disagree": 0, "too_close_to_tell": 1}, "mean_difference": -0.0933, "mean_absolute_difference_as_percent_of_the_mean_size": 21.5, "mean_absolute_difference_in_changes_between_members_as_percent_of_their_mean_size": 36.4}, "ωB97M-V against r²SCAN+rVV10": {"on_each_member's_sign": {"agree": 3, "disagree": 0}, "on_each_pair's_order": {"agree": 1, "disagree": 0, "too_close_to_tell": 2}, "mean_difference": -0.0367, "mean_absolute_difference_as_percent_of_the_mean_size": 8.5, "mean_absolute_difference_in_changes_between_members_as_percent_of_their_mean_size": 9.1}}}]}